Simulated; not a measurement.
{"material": "Pbcn W₂C(101) on R-3m NaTmS₂(0001)", "family": "metals on semiconductors and insulators", "design": {"substrate": "NaTmS2", "film": "W2C", "fit": 1}, "method": "One abrupt interface between two stoichiometric slabs in vacuum, at 0 K, with the film strained to the substrate. Indices are on the axes of each space group's standard setting. Each crystal was relaxed beforehand in r²SCAN+rVV10 in VASP. The learned potential PET-MAD ranked its faces and endings, and with D3 chose the arrangement, and but for magnetic metals and some other magnets set the film's thinning and inner displacements and each slab's far face, which DFT holds as they are. r²SCAN+rVV10 in our DFT code (PAW, 480 eV, dipole correction) relaxed up to 6 Å on each side of the interface, and the same atoms of each slab alone, for up to three pairs of endings. The values are those of the pair with the highest work of separation less the cost of its two cuts, which is the potential's less what the bare slabs gain in DFT. Band edges are those of the unstrained bulk crystals in HSE06, plus any spin–orbit shift from r²SCAN in VASP, lined up by the atoms' potentials in each slab's middle, and followed to the interface along any field there.", "check_against_measurements": {"summary": "The barriers were compared with published measurements on 249 pairs, whatever face was measured and with a pair's two barriers related by its measured gap, and were 0.45 eV off for electrons and 0.53 for holes (root mean square), with the largest misses on wide gaps. Their differences between two substrates under one metal beat predicting none, though for electrons only narrowly without the gaps of over 5 eV, but those between two metals on one substrate didn't: they were 0.44 eV off against 0.38, though 70% of those measured at 0.2 eV or more had the right sign. The works were compared with those of 62 pairs, mostly from liquid drops on ceramics or glass and then raised by 28% (the median by which the solid metals' calculated surface energies exceed their liquids' measured surface tensions), and were 0.76 J/m² too high on average, most of all on nitrides, SiC and diamond, and their differences were worse than predicting none (1.04 against 0.54 J/m²). The dipole is unchecked. Where two metals' barriers were calculated to differ by 0.65 eV or more, the measured difference was typically a third of that, so a ranking of metals is the calculation's, and may not hold in real contacts. The 25 electron barriers that were calculated at 0.6 eV or less, with 1.5 eV or more for holes, were 0.5 eV too low on average. About a fifth of the library was added after this comparison: most of its magnets, ordered alloys and semimetals, every crystal of over 24 atoms, and those with Pr, Nd or a noble gas. Eleven electron barriers with those metals, seven of them Cr's, were then 0.77 eV off, or 0.43 without Cr on BN, which was 2.2 eV too low. Three more were stopped unfinished.", "properties": {"electron barrier": {"bar": "missed, with an error in a change of substrate of 0.63 eV, against a bar of 0.40 and 1.31 for predicting no change", "least_change_taken_as_resolved": "0.65 eV"}, "hole barrier": {"bar": "missed, with an error in a change of substrate of 0.80 eV, against a bar of 0.40 and 1.71 for predicting no change", "least_change_taken_as_resolved": "0.8 eV"}}, "failed": {"a barrier's change between two metals on one substrate": "an error of 0.44 eV, against a bar of 0.40 and 0.38 for predicting no change", "work of separation": "an error in a change of 1.04 J/m², against a bar of 0.45 and 0.54 for predicting no change"}}, "known_limit": "Against measurements of liquid metals on crystals with a gap, this method's works of separation did worse than predicting no change. They are those of ideal, clean faces, and can be many times the measured ones, above all on diamond, SiC and nitrides. Where our DFT code holds a lanthanide's 4f shell in the core, it uses pslibrary's PAW files with an added f projector. That projector was set by agreement with VASP, so a repeat in VASP isn't wholly independent.", "warnings": ["The 4f electrons of Tm are held in the core, as for a trivalent atom, by pslibrary's PAW files with an added f projector that was set by agreement with VASP.", "Nothing tests how far the two crystals would react in time, or whether this interface could be grown. Other faces, endings or oxygen contents can give very different values."], "caution": "Some of these results are doubtful; see the notes after them.", "substrate": {"formula": "NaTmS2", "space_group": "R-3m", "lattice_lengths_A": [3.896, 3.896, 19.649], "face": "(0001)", "cells_in_the_ending": 2, "outer_planes_before_relaxing": "Na, S₂ at 1.8 Å", "on_the_relaxed_bare_face": "each element's outermost atom lies at a depth of 0.0 Å for Na, 1.4 Å for S and 2.9 Å for Tm", "hse06_gap_eV": 3.17, "r2scan_rvv10_gap_without_spin_orbit_coupling_eV": 2.67, "spin_orbit_coupling_included": true, "bare_ionisation_energy_eV": 3.58, "bare_electron_affinity_eV": 0.41}, "film": {"formula": "W2C", "space_group": "Pbcn", "lattice_lengths_A": [4.705, 6.063, 5.194], "face": "(101)", "cells_in_the_ending": 1, "outer_planes_before_relaxing": "W, W₂ at 1.2 Å, WC₂ at 1.5 Å, W at 1.7 Å (the cut goes through a plane of W₂, and leaves it partly filled, with W)", "on_the_relaxed_bare_face": "each element's outermost atom lies at a depth of 0.0 Å for W and 0.5 Å for C", "note": "The lattice lengths are the unstrained crystal's, and the bare levels the strained film's.", "bare_work_function_eV": 4.27}, "fit": "2 cells of W₂C(101) on 6 of NaTmS₂(0001), with [10-1] along [1-100], in 78.9 Å² and 156 atoms; the film is strained by −3.6% and −3.7% in the plane and +3.5% along its normal", "values": {"electron_barrier_eV": 0.71, "hole_barrier_eV": 2.46, "work_of_separation_J_per_m2": 1.17, "shortest_distance_across_A": 2.39, "interface_dipole_eV": 3.15}, "standard_errors": {}, "definitions": {"electron_barrier_eV": "The substrate's conduction edge less the Fermi level.", "hole_barrier_eV": "The Fermi level less the substrate's valence edge.", "work_of_separation_J_per_m2": "The energy to part the interface into two relaxed slabs, with the film still strained.", "shortest_distance_across_A": "The shortest distance between an atom of the substrate and one of the film.", "interface_dipole_eV": "How far joining raises the film's levels against the substrate's, from where a common vacuum level puts them."}, "search": ["the learned potential PET-MAD, with D3's dispersion, relaxed 48 placings of 3 pairs of endings, and has a work of separation of 1.34 J/m² for this one", "NaTmS₂(0001) is made neutral by a partly filled outer plane, and ends, before relaxing and in 2 cells of its face, in Na, S₂ at 1.8 Å", "W₂C ends, before relaxing and in one cell of its face, in W, W₂ at 1.2 Å, WC₂ at 1.5 Å, W at 1.7 Å (the cut goes through a plane of W₂, and leaves it partly filled, with W)", "the potential has no spin, and was given Y in place of Tm"], "other_endings": ["in the same DFT with W₂C ending in W₂, WC₂ at 0.4 Å, W at 0.6 Å, W₂ at 1.8 Å, which ranks 0.22 J/m² behind: electron barrier 0.70 eV, hole barrier 2.47 eV, dipole +3.59 eV and work of separation 0.87 J/m², with a bare work function of 4.70 eV for W₂C and C–Na nearest across (its joined cell's furthest atom, of Na, moved 0.75 Å)", "in the same DFT with W₂C ending in WC₂, W₂ at 0.5 Å, W₂ at 1.7 Å, WC₂ at 2.1 Å (the cut goes through a plane of W₂C₂, and leaves it partly filled, with WC₂), which ranks 0.35 J/m² behind: electron barrier 0.83 eV, hole barrier 2.34 eV, dipole +3.34 eV and work of separation 0.86 J/m², with a bare work function of 4.58 eV for W₂C and C–Na nearest across (its joined cell's furthest atom, of Na, moved 0.87 Å)"], "bonding": "shortest distance across 2.39 Å (C–Na, the film's atom first); contacts within 1.17 times their covalent radii and 0.7 Å of both atoms' shortest: C–Na 2.5 per nm² at 2.39–2.57 Å, W–S 2.5 per nm² at 2.54–2.56 Å, W–Na 8.9 per nm² at 3.03–3.51 Å", "structure": {"cell_A": [[-5.844, -3.374, 0.0], [5.844, -10.122, 0.0], [0.0, 0.0, 46.08]], "symbols": "Na S S Tm Tm S S Na Na S S Tm Tm S S Na Na S S Tm Tm S S Na Na S S Tm Tm S S Na Na S S Tm Tm S S Na Na S S Tm Tm S S Na Na S S Tm Tm S S Na Na S S Tm Tm S S Na Na S S Tm Tm S S Na W C C W W W W C C W W W W C C W W W W C C W W W W C C W W W W C C W W W W C C W W W W C C W W W W C C W W W W C C W W W W C C W W W W C C W W W W C C W W W W C C W W W", "substrate_atoms": 72, "positions_from_the_learned_potential_A": [[-0.03, -6.76, 6.77], [-1.95, -7.87, 8.19], [1.94, -7.87, 8.14], [1.96, -5.62, 9.69], [-0.02, -9.01, 9.73], [0.02, -6.74, 11.24], [3.88, -6.76, 11.25], [1.95, -7.87, 13.03], [-1.95, -7.87, 13.03], [-0.0, -9.0, 14.81], [1.95, -5.62, 14.81], [3.9, -6.75, 16.3], [0.0, -6.75, 16.3], [1.95, -7.87, 17.79], [-1.95, -7.87, 17.79], [1.95, -5.62, 19.58], [0.0, -9.0, 19.58], [0.04, -6.76, 21.44], [3.86, -6.75, 21.44], [-1.95, -7.84, 22.93], [1.95, -7.86, 22.98], [1.96, -5.53, 24.68], [-0.03, -9.04, 24.4], [-0.13, -6.82, 25.8], [-1.97, -3.39, 6.77], [-3.9, -4.5, 8.19], [-0.0, -4.5, 8.14], [0.01, -2.24, 9.69], [-1.97, -5.63, 9.73], [-1.93, -3.36, 11.24], [1.93, -3.38, 11.25], [0.0, -4.5, 13.03], [-3.9, -4.5, 13.03], [-1.95, -5.62, 14.81], [-0.0, -2.25, 14.81], [1.95, -3.37, 16.3], [-1.95, -3.37, 16.3], [0.0, -4.5, 17.79], [-3.9, -4.5, 17.79], [0.0, -2.25, 19.58], [-1.95, -5.62, 19.58], [-1.94, -3.38, 21.33], [1.96, -3.42, 21.35], [-3.92, -4.52, 22.83], [-0.02, -4.46, 22.92], [0.02, -2.23, 24.37], [-2.0, -5.58, 24.4], [-1.91, -3.24, 25.9], [1.92, -10.14, 6.77], [-0.0, -11.25, 8.19], [3.89, -11.25, 8.14], [3.91, -8.99, 9.69], [1.93, -12.38, 9.73], [1.96, -10.11, 11.24], [5.83, -10.13, 11.25], [3.9, -11.25, 13.03], [0.0, -11.25, 13.03], [1.95, -12.37, 14.81], [3.9, -9.0, 14.81], [5.84, -10.12, 16.3], [1.95, -10.12, 16.3], [3.9, -11.25, 17.79], [0.0, -11.25, 17.79], [3.9, -9.0, 19.58], [1.95, -12.37, 19.58], [1.97, -10.07, 21.42], [5.82, -10.1, 21.33], [0.02, -11.26, 22.88], [-1.92, -1.17, 22.87], [3.98, -9.04, 24.61], [-3.91, -2.3, 24.35], [1.86, -10.25, 25.77], [1.53, -2.71, 39.1], [1.05, -4.64, 39.31], [-2.64, -4.99, 39.16], [-0.91, -4.13, 38.72], [0.65, -6.46, 38.58], [-1.88, -6.42, 37.61], [-0.5, -8.98, 37.46], [-2.41, -8.36, 37.39], [1.27, -7.98, 37.26], [3.05, -6.97, 37.05], [1.51, -4.48, 37.06], [0.41, -6.78, 35.78], [-1.1, -4.26, 35.73], [-1.55, -6.25, 35.5], [0.65, -3.25, 35.51], [-3.47, -5.59, 35.19], [-2.08, -8.19, 35.17], [1.26, -4.58, 33.99], [2.66, -7.17, 33.96], [0.74, -6.53, 33.67], [-1.43, -9.53, 33.68], [0.33, -8.52, 33.4], [-1.21, -6.01, 33.37], [-2.27, -8.31, 32.21], [-3.82, -5.79, 32.15], [1.61, -4.41, 31.89], [-2.05, -4.81, 31.87], [-0.32, -3.78, 31.58], [1.09, -6.37, 31.56], [-1.38, -6.14, 30.36], [0.0, -8.74, 30.37], [-1.94, -8.11, 30.12], [1.72, -7.68, 30.07], [3.53, -6.76, 29.88], [1.94, -4.15, 29.8], [0.9, -6.36, 28.61], [-0.58, -4.06, 28.64], [-1.07, -6.02, 28.05], [1.03, -2.92, 28.08], [-3.04, -5.3, 28.12], [-1.75, -7.94, 28.09], [1.8, -4.47, 26.96], [4.45, -7.77, 39.1], [3.97, -9.7, 39.31], [0.28, -10.06, 39.16], [2.01, -9.2, 38.72], [-2.27, -1.39, 38.58], [1.04, -11.48, 37.61], [-3.42, -3.92, 37.46], [-5.33, -3.3, 37.39], [-1.65, -2.92, 37.26], [0.12, -1.91, 37.05], [4.43, -9.54, 37.06], [-2.51, -1.72, 35.78], [1.83, -9.32, 35.73], [1.37, -11.31, 35.5], [3.58, -8.31, 35.51], [-0.55, -10.65, 35.19], [-5.0, -3.13, 35.17], [4.18, -9.64, 33.99], [-0.26, -2.11, 33.96], [-2.18, -1.47, 33.67], [-4.36, -4.47, 33.68], [-2.59, -3.46, 33.4], [1.71, -11.08, 33.37], [-5.18, -3.25, 32.17], [-0.89, -10.87, 32.17], [4.55, -9.49, 31.88], [0.87, -9.89, 31.87], [2.62, -8.86, 31.61], [-1.82, -1.32, 31.52], [1.55, -11.2, 30.35], [-2.92, -3.7, 30.32], [-4.84, -3.05, 30.04], [-1.21, -2.61, 29.99], [0.6, -1.7, 29.78], [4.88, -9.2, 29.79], [-2.02, -1.25, 28.54], [2.33, -9.08, 28.68], [1.85, -11.02, 28.06], [3.92, -7.9, 28.14], [-0.13, -10.29, 28.17], [-4.62, -2.81, 28.01], [4.67, -9.36, 26.98]], "relaxed_positions_A": [[-0.03, -6.76, 6.77], [-1.95, -7.87, 8.19], [1.94, -7.87, 8.14], [1.96, -5.62, 9.69], [-0.02, -9.01, 9.73], [0.02, -6.74, 11.24], [3.88, -6.76, 11.25], [1.95, -7.87, 13.03], [-1.95, -7.87, 13.03], [0.0, -9.0, 14.81], [1.95, -5.62, 14.81], [3.9, -6.75, 16.3], [0.0, -6.75, 16.3], [1.95, -7.87, 17.79], [-1.95, -7.87, 17.79], [1.95, -5.62, 19.58], [0.0, -9.0, 19.58], [0.07, -6.74, 21.43], [3.88, -6.75, 21.43], [-1.93, -7.83, 22.88], [1.98, -7.86, 22.94], [1.96, -5.51, 24.58], [0.0, -9.03, 24.25], [-0.09, -6.89, 25.75], [-1.97, -3.39, 6.77], [-3.9, -4.5, 8.19], [-0.0, -4.5, 8.14], [0.01, -2.24, 9.69], [-1.97, -5.63, 9.73], [-1.93, -3.36, 11.24], [1.93, -3.38, 11.25], [0.0, -4.5, 13.03], [-3.9, -4.5, 13.03], [-1.95, -5.62, 14.81], [0.0, -2.25, 14.81], [1.95, -3.37, 16.3], [-1.95, -3.37, 16.3], [0.0, -4.5, 17.79], [-3.9, -4.5, 17.79], [0.0, -2.25, 19.58], [-1.95, -5.62, 19.58], [-1.92, -3.38, 21.31], [1.98, -3.41, 21.34], [-3.89, -4.52, 22.82], [0.0, -4.44, 22.87], [0.05, -2.22, 24.28], [-1.95, -5.58, 24.29], [-1.89, -3.21, 25.88], [1.92, -10.14, 6.77], [-0.0, -11.25, 8.19], [3.89, -11.25, 8.14], [3.91, -8.99, 9.69], [1.93, -12.38, 9.73], [1.96, -10.11, 11.24], [5.83, -10.13, 11.25], [3.9, -11.25, 13.03], [0.0, -11.25, 13.03], [1.95, -12.37, 14.81], [3.9, -9.0, 14.81], [5.84, -10.12, 16.3], [1.95, -10.12, 16.3], [3.9, -11.25, 17.79], [0.0, -11.25, 17.79], [3.9, -9.0, 19.58], [1.95, -12.37, 19.58], [2.0, -10.06, 21.4], [5.85, -10.1, 21.32], [0.05, -11.26, 22.82], [-1.88, -1.17, 22.83], [4.01, -9.06, 24.52], [-3.87, -2.28, 24.22], [1.83, -10.23, 25.71], [1.47, -2.73, 39.07], [0.99, -4.65, 39.28], [-2.7, -5.01, 39.13], [-0.97, -4.15, 38.7], [0.6, -6.47, 38.55], [-1.94, -6.43, 37.58], [-0.55, -8.99, 37.44], [-2.46, -8.38, 37.36], [1.21, -7.99, 37.23], [2.99, -6.98, 37.02], [1.45, -4.49, 37.03], [0.36, -6.8, 35.75], [-1.15, -4.28, 35.71], [-1.61, -6.26, 35.48], [0.6, -3.27, 35.48], [-3.53, -5.6, 35.17], [-2.14, -8.2, 35.14], [1.2, -4.59, 33.96], [2.6, -7.19, 33.93], [0.69, -6.54, 33.65], [-1.49, -9.54, 33.65], [0.27, -8.53, 33.37], [-1.27, -6.03, 33.34], [-2.33, -8.31, 32.17], [-3.9, -5.79, 32.12], [1.55, -4.41, 31.87], [-2.11, -4.83, 31.84], [-0.38, -3.78, 31.53], [1.03, -6.38, 31.54], [-1.43, -6.16, 30.35], [-0.07, -8.76, 30.37], [-2.0, -8.12, 30.08], [1.65, -7.68, 30.05], [3.48, -6.79, 29.8], [1.88, -4.2, 29.77], [0.8, -6.38, 28.65], [-0.67, -4.06, 28.65], [-1.11, -5.98, 27.92], [0.98, -3.0, 28.01], [-3.1, -5.31, 28.1], [-1.74, -7.91, 28.07], [1.82, -4.55, 26.95], [4.39, -7.79, 39.07], [3.91, -9.71, 39.28], [0.22, -10.07, 39.13], [1.95, -9.21, 38.7], [-2.33, -1.41, 38.55], [0.99, -11.49, 37.58], [-3.47, -3.93, 37.44], [-5.39, -3.31, 37.36], [-1.71, -2.93, 37.23], [0.07, -1.92, 37.02], [4.37, -9.55, 37.03], [-2.57, -1.73, 35.75], [1.77, -9.34, 35.71], [1.32, -11.32, 35.48], [3.52, -8.33, 35.48], [-0.6, -10.66, 35.17], [-5.06, -3.14, 35.14], [4.13, -9.65, 33.96], [-0.32, -2.13, 33.93], [-2.24, -1.48, 33.65], [-4.41, -4.48, 33.65], [-2.65, -3.47, 33.37], [1.65, -11.09, 33.34], [-5.24, -3.25, 32.14], [-0.97, -10.87, 32.13], [4.48, -9.49, 31.86], [0.81, -9.9, 31.85], [2.55, -8.86, 31.55], [-1.89, -1.33, 31.52], [1.49, -11.22, 30.35], [-2.99, -3.71, 30.32], [-4.91, -3.07, 30.02], [-1.28, -2.61, 30.0], [0.57, -1.73, 29.73], [4.82, -9.25, 29.75], [-2.12, -1.28, 28.59], [2.24, -9.11, 28.68], [1.78, -11.02, 27.97], [3.87, -7.98, 28.07], [-0.2, -10.29, 28.13], [-4.67, -2.83, 28.0], [4.66, -9.44, 26.95]], "largest_force_eV_per_A": 0.056}, "notes_on_the_results": {"warnings": ["NaTmS₂'s bare levels, and so the dipole, are those of its partly filled plane, and may be far from a real surface's. So may the line-up, where the crystals hardly bond."]}, "run_times": ["structure search with the learned potential PET-MAD and D3 (156 atoms): 309 s on 16 vCPUs (AMD EPYC).", "r²SCAN+rVV10 potentials and edges of a bulk crystal in our DFT code (4 atoms): 8 s on 16 vCPUs (Intel Xeon).", "HSE06 band edges of a bulk crystal in our DFT code (4 atoms): 19 s on 16 vCPUs (AMD EPYC).", "r²SCAN+rVV10 relaxation of a slab in our DFT code, 7 runs (72 to 156 atoms): 166 to 979 s each on 16 vCPUs (AMD EPYC, Intel Xeon).", "r²SCAN+rVV10 single point of a slab in our DFT code, 3 runs (156 atoms): 327 to 475 s each on 60 vCPUs (Intel Xeon).", "r²SCAN+rVV10 single point of a slab in our DFT code, 4 runs (72 to 84 atoms): 84 to 223 s each on 16 vCPUs (AMD EPYC, Intel Xeon)."]}